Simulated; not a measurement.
{"formula": "Tb7IrBr12", "space_group": "R-3", "property": "orbital make-up of the electronic states", "method": {"name": "r²SCAN+rVV10, with Löwdin's projections of the states", "program": "our DFT code", "known_error": "In our tests on 61 crystals, our DFT code and VASP agreed within 0.05 eV on a centre and 1 point on a share nine times in ten, but another choice of orbitals often changes a share by 10 to 60% of itself, and typically moves a centre by 0.1 eV, or by 0.3 for an early metal's d and 0.7 for a metal's p."}, "notes": ["Our DFT code projects the states on free atoms' orbitals, made orthogonal by Löwdin's method, and our own script averages over energy, so counts and shares are approximate.", "A shell's centre is the mean energy of the middle 80% of its filled states, over all its element's atoms, and its marks are the means around their 10% and 90% points. Its count includes its share of the bonds, so a formally empty shell has one too.", "Energies are from the valence-band top, and states are counted down to −12 eV, or −17 for Tb 5d and Br 4p. A shell may have gaps between its marks, so its centre is a mean and needn't be a level. Weight in a distant band can pull a mark far out, and the centre too.", "The shares of the highest filled and the lowest empty state are means over any states that are degenerate with them. Those within 0.3 eV can differ, since a flatter band nearby can outweigh that state.", "The rest of the states lies in shells that aren't named, such as most elements' outer s, or in no orbital, as between the atoms. Most metals' empty p shells aren't projected on, so their neighbours' counts and shares take in part of that weight.", "The d shell of Tb is wide enough to take in part of the neighbours' states, so its weight in the filled states can be too high.", "These states are calculated without spin–orbit coupling, which would split Br 4p and Ir 5d.", "The remaining notes are on the crystal's structure and ground state.", "Tb is calculated as trivalent, with its 4f electrons held in the core, so their moment and levels are left out. Its PAW file is pslibrary's, regenerated with an added f projector that was set by agreement with VASP."], "caution": "The crystal's structure or ground state is in some doubt; see the notes after the results.", "values": {"filled_shells": {"Tb 5d": {"electrons_per_atom": 1.8, "centre_eV": -3.37, "lower_mark_eV": -6.2, "upper_mark_eV": -0.1}, "Ir 5d": {"electrons_per_atom": 7.7, "centre_eV": -3.08, "lower_mark_eV": -3.3, "upper_mark_eV": -2.8}, "Br 4p": {"electrons_per_atom": 5.4, "centre_eV": -5.39, "lower_mark_eV": -6.4, "upper_mark_eV": -4.4}}, "shares_within_0.3_eV_of_the_valence_band_top_percent": {"Tb 5d": 72, "Br 4p": 8, "the rest": 19}, "shares_within_0.3_eV_of_the_conduction_band_bottom_percent": {"Tb 5d": 80, "Br 4p": 11, "Ir 5d": 2, "the rest": 7}, "shares_of_the_highest_filled_state_percent": {"Tb 5d": 71, "Br 4p": 9, "the rest": 20}, "shares_of_the_lowest_empty_state_percent": {"Tb 5d": 81, "Br 4p": 12, "the rest": 7}}, "structure": {"cell": {"a": 14.605, "c": 10.137}, "sites": [["Tb", "3a", 0, 0, 0], ["Tb", "18f", 0.0455, 0.1678, 0.3515], ["Ir", "3b", 0, 0, 0.5], ["Br", "18f", 0.0187, 0.5877, 0.1611], ["Br", "18f", 0.0489, 0.1781, 0.8427]], "relaxed_in": "r²SCAN+rVV10", "starting_structure": "a guess, made by putting other elements into another crystal's structure, and relaxing or resizing it with learned potentials"}, "ground_state": {"method": "r²SCAN+rVV10", "program": "our DFT code", "energy_above_hull_meV_per_atom": 4, "magnetic_order_without_4f_moments": "none"}, "notes_on_the_results": {"notes": ["The remaining notes are on the crystal's structure and ground state.", "A further run in VASP shows that spin–orbit coupling may open, close or invert a gap in the ground state.", "In r²SCAN+rVV10, a gap as narrow as this crystal's is often half the real one, or less."]}, "run_times": {"this_property": ["Our DFT code, r²SCAN+rVV10 single point with density of states (20 atoms, 4×4×4 k-mesh, 7×7×7 k-mesh for the density of states): 65 s on 16 vCPUs (Intel Xeon)."]}}